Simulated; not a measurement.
{"formula": "FrBe2(BO3)F2", "space_group": "R32", "property": "effective masses", "method": {"name": "r²SCAN without spin–orbit coupling or phonons, as the bare bands' conductivity masses, averaged over each edge's carriers at 300 K", "program": "The DFT code and BoltzTraP2 26.3.1"}, "notes": ["A carrier's mass is the harmonic mean over directions.", "The distance to the next band is the least at one k-point, among the states within 0.1 eV of the edge.", "Spin–orbit coupling on its heavy atoms can change the masses markedly.", "Values are capped at 50 mₑ. A heavier mass is only rough, and the interpolation's noise can make it far too light.", "Coordinates of k are in the reciprocal axes of the conventional cell.", "The remaining notes are on the crystal's structure and ground state.", "Nearly all the compounds of Fr from which the hull is built are copies of like elements' compounds, so a missing competing phase is likelier than usual.", "The gap in r²SCAN is typically 20 to 30% too narrow, by our tests."], "caution": "Some of these results are doubtful; see the notes after them.", "structure": {"cell": {"a": 4.464, "c": 22.026}, "sites": [["Fr", "3a", 0, 0, 0], ["Be", "6c", 0, 0, 0.1915], ["B", "3b", 0, 0, 0.5], ["O", "9e", 0.6923, 0, 0.5], ["F", "6c", 0, 0, 0.2612]], "relaxed_in": "r²SCAN", "starting_structure": "a guess, made by putting other elements into another crystal's structure, with its cell estimated from like compounds, by learned potentials and a fit to DFT's volumes"}, "values": {"electron_mass_mₑ": 0.46, "electron_masses_by_direction_mₑ": {"in the ab plane": 0.45, "along c": 0.47}, "electron_density_of_states_mass_mₑ": 0.45, "effective_density_of_conduction_states_at_300_K_per_cm3": 7.7e+18, "conduction_bottom_at": "Γ", "distance_to_the_next_conduction_band_eV": 2.06, "hole_mass_mₑ": 3.7, "hole_masses_by_direction_mₑ": {"in the ab plane": 2.5, "along c": "over 50"}, "hole_density_of_states_mass_mₑ": 6.7, "effective_density_of_valence_states_at_300_K_per_cm3": 4.4e+20, "valence_top_at": "near k = (0, 0, 1.17)", "distance_to_the_next_valence_band_eV": 0.0}, "ground_state": {"method": "r²SCAN", "program": "dft", "energy_above_hull_meV_per_atom": 0, "magnetic_order": "none"}, "notes_on_the_results": {"notes": ["Holes, whose edge lies at a point near k = (0, 0, 1.17): 2.49 mₑ in the ab plane and 98 along c, with a harmonic mean of 3.69. Their density-of-states mass, with all bands and valleys, is 6.74 mₑ. At the edge's own wavevector, the next band lies 0.01 eV lower. Among the states within 0.1 eV of the edge, that vertical distance falls to zero."], "on_the_method": {"known_error": "We have no test on bands as narrow as its holes', whose masses depend strongly on the functional, and whose real carriers often hop as small polarons, while in our tests the electrons' masses of 12 semiconductors were 8% off HSE06's."}}, "run_times": {"this_property": ["r²SCAN single point with band energies, 4 runs (9 atoms, 75 k-points): from 6 s (bands at 1 k-point) to 26 s (bands at 67 k-points) on 4 vCPUs (Intel Xeon), summing to 66 s.", "r²SCAN single point with band energies, 2 runs (9 atoms, 75 k-points, bands at 320 k-points): 5 to 9 s each on 16 vCPUs.", "BoltzTraP2, band interpolation and Boltzmann transport (9 atoms, 3 bands, 183 irreducible k-points): 5 s on 4 vCPUs (AMD EPYC).", "Together these used 8.5 vCPU-minutes."]}}